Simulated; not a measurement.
{"material": "C2/m Ni₃Sn₄(20-1) on P6₃/mmc CaIn₂P₂(0001)", "family": "metals on semiconductors and insulators", "design": {"substrate": "CaIn2P2", "film": "Ni3Sn4", "fit": 1}, "method": "One abrupt interface between two stoichiometric slabs in vacuum, at 0 K, with the film strained to the substrate. Indices are on the axes of each space group's standard setting. Each crystal was relaxed beforehand in r²SCAN+rVV10 in VASP. The learned potential PET-MAD ranked its faces and endings, and with D3 chose the arrangement, and but for magnetic metals and some other magnets set the film's thinning and inner displacements and each slab's far face, which DFT holds as they are. r²SCAN+rVV10 in our DFT code (PAW, 480 eV, dipole correction) relaxed up to 6 Å on each side of the interface, and the same atoms of each slab alone, for up to three pairs of endings. The values are those of the pair with the highest work of separation less the cost of its two cuts, which is the potential's less what the bare slabs gain in DFT. Band edges are those of the unstrained bulk crystals in HSE06, plus any spin–orbit shift from r²SCAN in VASP, lined up by the atoms' potentials in each slab's middle, and followed to the interface along any field there.", "check_against_measurements": {"summary": "The barriers were compared with published measurements on 249 pairs, whatever face was measured and with a pair's two barriers related by its measured gap, and were 0.45 eV off for electrons and 0.53 for holes (root mean square), with the largest misses on wide gaps. Their differences between two substrates under one metal beat predicting none, though for electrons only narrowly without the gaps of over 5 eV, but those between two metals on one substrate didn't: they were 0.44 eV off against 0.38, though 70% of those measured at 0.2 eV or more had the right sign. The works were compared with those of 62 pairs, mostly from liquid drops on ceramics or glass and then raised by 28% (the median by which the solid metals' calculated surface energies exceed their liquids' measured surface tensions), and were 0.76 J/m² too high on average, most of all on nitrides, SiC and diamond, and their differences were worse than predicting none (1.04 against 0.54 J/m²). The dipole is unchecked. Where two metals' barriers were calculated to differ by 0.65 eV or more, the measured difference was typically a third of that, so a ranking of metals is the calculation's, and may not hold in real contacts. The 25 electron barriers that were calculated at 0.6 eV or less, with 1.5 eV or more for holes, were 0.5 eV too low on average. About a fifth of the library was added after this comparison: most of its magnets, ordered alloys and semimetals, every crystal of over 24 atoms, and those with Pr, Nd or a noble gas. Eleven electron barriers with those metals, seven of them Cr's, were then 0.77 eV off, or 0.43 without Cr on BN, which was 2.2 eV too low. Three more were stopped unfinished.", "properties": {"electron barrier": {"bar": "missed, with an error in a change of substrate of 0.63 eV, against a bar of 0.40 and 1.31 for predicting no change", "least_change_taken_as_resolved": "0.65 eV"}, "hole barrier": {"bar": "missed, with an error in a change of substrate of 0.80 eV, against a bar of 0.40 and 1.71 for predicting no change", "least_change_taken_as_resolved": "0.8 eV"}}, "failed": {"a barrier's change between two metals on one substrate": "an error of 0.44 eV, against a bar of 0.40 and 0.38 for predicting no change", "work of separation": "an error in a change of 1.04 J/m², against a bar of 0.45 and 0.54 for predicting no change"}}, "known_limit": "Against measurements of liquid metals on crystals with a gap, this method's works of separation did worse than predicting no change. They are those of ideal, clean faces, and can be many times the measured ones, above all on diamond, SiC and nitrides.", "warnings": ["Nothing tests how far the two crystals would react in time, or whether this interface could be grown. Other faces, endings or oxygen contents can give very different values."], "caution": "Some of these results are doubtful; see the notes after them.", "substrate": {"formula": "CaIn2P2", "space_group": "P6_3/mmc", "lattice_lengths_A": [4.036, 4.036, 17.422], "face": "(0001)", "cells_in_the_ending": 1, "outer_planes_before_relaxing": "In, P at 1.2 Å, Ca at 3.0 Å", "on_the_relaxed_bare_face": "each element's outermost atom lies at a depth of 0.0 Å for In, 1.6 Å for P and 3.6 Å for Ca", "hse06_gap_eV": 1.14, "r2scan_rvv10_gap_without_spin_orbit_coupling_eV": 0.86, "spin_orbit_coupling_included": true, "bare_ionisation_energy_eV": 4.52, "bare_electron_affinity_eV": 3.38}, "film": {"formula": "Ni3Sn4", "space_group": "C2/m", "lattice_lengths_A": [12.135, 4.041, 5.201], "face": "(20-1)", "cells_in_the_ending": 1, "outer_planes_before_relaxing": "Sn, Ni at 0.3 Å, Ni at 0.7 Å, Ni at 1.2 Å", "on_the_relaxed_bare_face": "each element's outermost atom lies at a depth of 0.0 Å for Sn and 0.5 Å for Ni", "note": "The lattice lengths are the unstrained crystal's, and the bare levels the strained film's.", "bare_work_function_eV": 4.41}, "fit": "2 cells of Ni₃Sn₄(20-1) on 4 of CaIn₂P₂(0001), with [010] along [11-20], in 56.4 Å² and 102 atoms; the film is strained by +1.6% and −0.1% in the plane and −0.2% along its normal", "values": {"electron_barrier_eV": 1.11, "hole_barrier_eV": 0.03, "work_of_separation_J_per_m2": 1.89, "shortest_distance_across_A": 2.5, "interface_dipole_eV": -0.08}, "standard_errors": {}, "definitions": {"electron_barrier_eV": "The substrate's conduction edge less the Fermi level.", "hole_barrier_eV": "The Fermi level less the substrate's valence edge.", "work_of_separation_J_per_m2": "The energy to part the interface into two relaxed slabs, with the film still strained.", "shortest_distance_across_A": "The shortest distance between an atom of the substrate and one of the film.", "interface_dipole_eV": "How far joining raises the film's levels against the substrate's, from where a common vacuum level puts them."}, "search": ["the learned potential PET-MAD, with D3's dispersion, relaxed 48 placings of 3 pairs of endings, and has a work of separation of 1.95 J/m² for this one", "CaIn₂P₂ ends, before relaxing and in one cell of its face, in In, P at 1.2 Å, Ca at 3.0 Å", "Ni₃Sn₄ ends, before relaxing and in one cell of its face, in Sn, Ni at 0.3 Å, Ni at 0.7 Å, Ni at 1.2 Å"], "other_endings": ["in the same DFT with Ni₃Sn₄ ending in Sn₂, Sn at 1.6 Å, Ni at 1.9 Å, Ni at 2.4 Å, which ranks 0.33 J/m² behind: electron barrier 1.05 eV, hole barrier 0.09 eV, dipole +0.30 eV and work of separation 1.56 J/m², with a bare work function of 4.73 eV for Ni₃Sn₄ and Sn–In nearest across (its joined cell's furthest atom, of In, moved 0.30 Å; less sure, for a field in a slab and states deep in a bare slab's gap)", "in the same DFT with Ni₃Sn₄ ending in Sn, Sn at 1.3 Å, Ni at 1.7 Å, Ni at 2.1 Å (the cut goes through a plane of Sn₂, and leaves it partly filled, with Sn), which ranks 0.50 J/m² behind: electron barrier 1.10 eV, hole barrier 0.05 eV, dipole −0.08 eV and work of separation 1.40 J/m², with a bare work function of 4.39 eV for Ni₃Sn₄ and Sn–In nearest across (its joined cell's furthest atom, of Sn, moved 0.67 Å; less sure, for states deep in a bare slab's gap)"], "bonding": "shortest distance across 2.50 Å (Ni–In, the film's atom first); contacts within 1.17 times their covalent radii and 0.7 Å of both atoms' shortest: Ni–In 8.9 per nm² at 2.50–2.91 Å, Sn–In 5.3 per nm² at 2.79–3.21 Å", "structure": {"cell_A": [[4.036, 0.0, 0.0], [0.0, 13.98, 0.0], [0.0, 0.0, 50.4]], "symbols": "In P Ca P In In P Ca P In In P Ca P In In P Ca P In In P Ca P In In P Ca P In In P Ca P In In P Ca P In In P Ca P In In P Ca P In In P Ca P In In P Ca P In Sn Sn Sn Ni Ni Ni Sn Sn Sn Sn Ni Ni Ni Sn Sn Sn Sn Ni Ni Ni Sn Sn Sn Sn Ni Ni Ni Sn Sn Sn Sn Ni Ni Ni Sn Sn Sn Sn Ni Ni Ni Sn", "substrate_atoms": 60, "positions_from_the_learned_potential_A": [[2.02, 1.16, 6.62], [0.0, 2.33, 7.87], [0.0, 0.0, 9.6], [2.02, 1.16, 11.42], [0.0, 2.33, 12.6], [0.0, 2.33, 15.38], [2.02, 1.16, 16.55], [0.0, 0.0, 18.34], [0.0, 2.33, 20.13], [2.02, 1.16, 21.31], [2.02, 1.16, 24.09], [0.0, 2.33, 25.26], [4.01, 13.95, 27.04], [1.96, 1.09, 28.76], [3.94, 2.37, 29.79], [4.04, 4.66, 6.62], [2.02, 5.83, 7.87], [2.02, 3.5, 9.6], [0.0, 4.66, 11.42], [2.02, 5.82, 12.6], [2.02, 5.82, 15.38], [0.0, 4.66, 16.55], [2.02, 3.49, 18.34], [2.02, 5.82, 20.13], [0.0, 4.66, 21.31], [0.0, 4.66, 24.09], [2.02, 5.82, 25.26], [2.02, 3.46, 26.99], [0.02, 4.66, 28.7], [2.03, 5.67, 30.01], [2.02, 8.15, 6.62], [0.0, 9.32, 7.87], [0.0, 6.99, 9.6], [2.02, 8.15, 11.42], [0.0, 9.32, 12.6], [0.0, 9.32, 15.38], [2.02, 8.15, 16.55], [0.0, 6.99, 18.34], [0.0, 9.32, 20.13], [2.02, 8.15, 21.31], [2.02, 8.15, 24.09], [0.0, 9.32, 25.26], [0.02, 7.03, 27.06], [2.07, 8.15, 28.86], [0.08, 9.42, 30.06], [4.04, 11.65, 6.62], [2.02, 12.82, 7.87], [2.02, 10.49, 9.6], [4.04, 11.65, 11.42], [2.02, 12.81, 12.6], [2.02, 12.81, 15.38], [4.04, 11.65, 16.55], [2.02, 10.48, 18.34], [2.02, 12.81, 20.13], [4.04, 11.65, 21.31], [4.04, 11.65, 24.09], [2.02, 12.81, 25.26], [2.04, 10.52, 27.17], [0.05, 11.77, 29.01], [2.1, 12.93, 30.34], [0.22, 0.0, 43.78], [2.23, 11.6, 43.58], [0.21, 9.51, 42.2], [0.22, 12.18, 41.81], [0.22, 1.04, 41.48], [2.23, 10.74, 40.97], [2.23, 13.49, 40.85], [0.22, 11.27, 39.37], [0.22, 1.93, 39.12], [2.24, 13.7, 37.81], [0.22, 9.44, 37.49], [0.22, 12.22, 37.07], [0.22, 1.01, 36.64], [2.23, 10.76, 36.29], [2.24, 1.53, 34.98], [0.21, 13.11, 34.73], [2.21, 10.97, 33.17], [2.23, 13.68, 33.06], [2.28, 2.56, 32.69], [0.19, 12.28, 32.18], [0.23, 0.98, 32.19], [2.24, 6.99, 43.78], [0.22, 4.61, 43.58], [2.23, 2.52, 42.2], [2.23, 5.19, 41.81], [2.24, 8.03, 41.48], [0.22, 3.75, 40.97], [0.22, 6.5, 40.85], [2.23, 4.28, 39.37], [2.23, 8.92, 39.12], [0.22, 6.71, 37.81], [2.24, 2.45, 37.49], [2.23, 5.23, 37.07], [2.23, 8.03, 36.68], [0.22, 3.75, 36.26], [0.21, 8.62, 35.03], [2.23, 6.21, 34.86], [0.23, 4.09, 33.14], [0.2, 6.77, 33.29], [0.19, 9.42, 32.61], [2.23, 5.39, 32.48], [2.21, 7.91, 32.13]], "relaxed_positions_A": [[2.02, 1.16, 6.62], [0.0, 2.33, 7.87], [0.0, 0.0, 9.6], [2.02, 1.16, 11.42], [0.0, 2.33, 12.6], [0.0, 2.33, 15.38], [2.02, 1.16, 16.55], [0.0, 0.0, 18.34], [0.0, 2.33, 20.13], [2.02, 1.16, 21.31], [2.02, 1.16, 24.09], [0.0, 2.33, 25.26], [4.04, 13.94, 26.99], [2.02, 1.06, 28.71], [4.02, 2.31, 29.71], [4.04, 4.66, 6.62], [2.02, 5.83, 7.87], [2.02, 3.5, 9.6], [0.0, 4.66, 11.42], [2.02, 5.82, 12.6], [2.02, 5.82, 15.38], [0.0, 4.66, 16.55], [2.02, 3.49, 18.34], [2.02, 5.82, 20.13], [0.0, 4.66, 21.31], [0.0, 4.66, 24.09], [2.02, 5.82, 25.26], [2.03, 3.47, 26.98], [0.02, 4.65, 28.73], [2.04, 5.63, 30.05], [2.02, 8.15, 6.62], [0.0, 9.32, 7.87], [0.0, 6.99, 9.6], [2.02, 8.15, 11.42], [0.0, 9.32, 12.6], [0.0, 9.32, 15.38], [2.02, 8.15, 16.55], [0.0, 6.99, 18.34], [0.0, 9.32, 20.13], [2.02, 8.15, 21.31], [2.02, 8.15, 24.09], [0.0, 9.32, 25.26], [0.02, 7.02, 27.06], [2.07, 8.13, 28.9], [0.07, 9.42, 30.06], [4.04, 11.65, 6.62], [2.02, 12.82, 7.87], [2.02, 10.49, 9.6], [4.04, 11.65, 11.42], [2.02, 12.81, 12.6], [2.02, 12.81, 15.38], [4.04, 11.65, 16.55], [2.02, 10.48, 18.34], [2.02, 12.81, 20.13], [4.04, 11.65, 21.31], [4.04, 11.65, 24.09], [2.02, 12.81, 25.26], [2.04, 10.52, 27.16], [0.04, 11.76, 28.99], [2.09, 12.9, 30.37], [0.18, 0.05, 43.84], [2.2, 11.64, 43.64], [0.18, 9.56, 42.26], [0.18, 12.23, 41.87], [0.18, 1.09, 41.53], [2.2, 10.79, 41.02], [2.2, 13.53, 40.91], [0.18, 11.32, 39.43], [0.18, 1.98, 39.18], [2.2, 13.75, 37.86], [0.18, 9.49, 37.54], [0.18, 12.27, 37.13], [0.18, 1.03, 36.72], [2.2, 10.78, 36.32], [2.2, 1.53, 35.08], [0.17, 13.14, 34.78], [2.18, 11.02, 33.18], [2.18, 13.78, 33.1], [2.19, 2.61, 32.82], [0.16, 12.34, 32.28], [0.16, 1.08, 32.21], [2.2, 7.04, 43.84], [0.18, 4.65, 43.64], [2.19, 2.57, 42.26], [2.2, 5.24, 41.87], [2.2, 8.08, 41.53], [0.18, 3.8, 41.02], [0.18, 6.54, 40.91], [2.19, 4.33, 39.43], [2.2, 8.97, 39.18], [0.18, 6.76, 37.86], [2.2, 2.5, 37.54], [2.2, 5.28, 37.13], [2.2, 8.07, 36.73], [0.18, 3.78, 36.29], [0.17, 8.65, 35.07], [2.19, 6.24, 34.89], [0.17, 4.13, 33.2], [0.16, 6.83, 33.3], [0.16, 9.47, 32.62], [2.18, 5.41, 32.54], [2.18, 7.94, 32.15]], "largest_force_eV_per_A": 0.018}, "notes_on_the_results": {"warnings": ["Alone, the slab of CaIn₂P₂ has states deep in its gap, as a face that isn't fully reconstructed does. Its bare levels, the dipole and the work may therefore be far from a real surface's, and so may the line-up where the crystals hardly bond."]}, "run_times": ["structure search with the learned potential PET-MAD and D3 (102 atoms): 199 s on 16 vCPUs (AMD EPYC).", "r²SCAN+rVV10 potentials and edges of a bulk crystal in our DFT code (10 atoms): 14 s on 16 vCPUs (Intel Xeon).", "HSE06 band edges of a bulk crystal in our DFT code (10 atoms): 13 s on 16 vCPUs (Intel Xeon).", "r²SCAN+rVV10 relaxation of a slab in our DFT code, 7 runs (42 to 102 atoms): 40 to 395 s each on 16 vCPUs (AMD EPYC).", "r²SCAN+rVV10 single point of a slab in our DFT code, 7 runs (42 to 102 atoms): 35 to 208 s each on 16 vCPUs (AMD EPYC, Intel Xeon)."]}